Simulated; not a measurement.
{"material": "R-3m SnSb₂Te₄(0001) on Fm-3m Cs₂TeCl₆(111)", "family": "junctions of semiconductors and insulators", "design": {"substrate": "Cs2TeCl6", "film": "SnSb2Te4", "fit": 1}, "method": "One abrupt interface between two stoichiometric slabs in vacuum, at 0 K, with the film strained to the substrate. Indices are on the axes of each space group's standard setting. Each crystal was relaxed beforehand in r²SCAN+rVV10 in VASP. The learned potential PET-MAD ranked its faces and endings, and with D3 chose the arrangement, and but for magnetic metals and some other magnets set the film's thinning and inner displacements and each slab's far face, which DFT holds as they are. r²SCAN+rVV10 in our DFT code (PAW, 480 eV, dipole correction) relaxed up to 6 Å on each side of the interface, and the same atoms of each slab alone, for up to three pairs of endings. The values are those of the pair with the highest work of separation less the cost of its two cuts, which is the potential's less what the bare slabs gain in DFT. Band edges are those of the unstrained bulk crystals in HSE06, plus any spin–orbit shift from r²SCAN in VASP, lined up by the atoms' potentials in each slab's middle, and followed to the interface along any field there.", "check_against_measurements": {"summary": "The valence offsets were compared with published measurements on 103 pairs, whatever face was measured, and the conduction offsets on 40, many of them derived from measured gaps. They were 0.91 and 0.93 eV off (root mean square). Half of the valence offsets were within 0.38 eV, but 19 missed by over 1 eV, and the worst by 3.9 eV. Sorted afterwards, those with a face that is said to be made neutral by a partly filled plane, or with a warning of a field, did no better than predicting no change, and those with a gap of over 6 eV were about 1.2 eV off. The work and the dipole are unchecked. About a fifth of the library was added after this comparison: most of its magnets, ordered alloys and semimetals, every crystal of over 24 atoms, and those with Pr, Nd or a noble gas.", "properties": {"valence offset": {"bar": "missed, with a mean error in a change of 0.92 eV, against a bar of 0.35 and 1.76 for predicting no change", "least_change_taken_as_resolved": "0.95 eV"}, "conduction offset": {"bar": "missed, with a mean error in a change of 0.70 eV, against a bar of 0.35 and 1.42 for predicting no change", "least_change_taken_as_resolved": "0.95 eV"}}}, "known_limit": "Our DFT code often warns that a k-mesh, which is shifted off Γ, lacks the crystal's symmetry. For 107 bulk crystals with that warning, the HSE06 gaps were within 0.1 eV of VASP's. Its effect on the slabs is untested.", "warnings": ["Spin–orbit coupling may close or invert SnSb₂Te₄'s gap, which these edges don't allow for, so they may be out by a few tenths of an eV.", "Nothing tests how far the two crystals would react in time, or whether this interface could be grown. Other faces, endings or oxygen contents can give very different values."], "substrate": {"formula": "Cs2TeCl6", "space_group": "Fm-3m", "lattice_lengths_A": [10.383, 10.383, 10.383], "face": "(111)", "cells_in_the_ending": 1, "outer_planes_before_relaxing": "CsCl₃, Te at 1.5 Å, CsCl₃ at 3.0 Å", "on_the_relaxed_bare_face": "each element's outermost atom lies at a depth of 0.0 Å for Cl, 0.1 Å for Cs and 1.4 Å for Te", "hse06_gap_eV": 3.19, "r2scan_rvv10_gap_without_spin_orbit_coupling_eV": 2.78, "spin_orbit_coupling_included": true, "bare_ionisation_energy_eV": 6.44, "bare_electron_affinity_eV": 3.25}, "film": {"formula": "SnSb2Te4", "space_group": "R-3m", "lattice_lengths_A": [4.333, 4.333, 42.31], "face": "(0001)", "cells_in_the_ending": 1, "outer_planes_before_relaxing": "Te, Sb at 1.7 Å", "on_the_relaxed_bare_face": "each element's outermost atom lies at a depth of 0.0 Å for Te, 1.7 Å for Sb and 5.6 Å for Sn", "note": "The lattice lengths are the unstrained crystal's, and the bare levels the strained film's.", "hse06_gap_eV": 0.22, "r2scan_rvv10_gap_without_spin_orbit_coupling_eV": 0.43, "spin_orbit_coupling_included": true, "bare_ionisation_energy_eV": 4.66, "bare_electron_affinity_eV": 4.44}, "fit": "3 cells of SnSb₂Te₄(0001) on 1 of Cs₂TeCl₆(111), with [1-100] along [10-1], in 46.7 Å² and 78 atoms; the film is strained by −2.2% and −2.2% in the plane and +2.7% along its normal", "values": {"valence_offset_eV": 2.03, "conduction_offset_eV": -0.94, "work_of_separation_J_per_m2": 0.2, "shortest_distance_across_A": 3.79, "interface_dipole_eV": 0.25, "alignment": "straddling (type I), with the lower conduction edge in SnSb₂Te₄ and the higher valence edge in SnSb₂Te₄"}, "standard_errors": {}, "definitions": {"valence_offset_eV": "The film's valence edge less the substrate's.", "conduction_offset_eV": "The film's conduction edge less the substrate's.", "work_of_separation_J_per_m2": "The energy to part the interface into two relaxed slabs, with the film still strained.", "shortest_distance_across_A": "The shortest distance between an atom of the substrate and one of the film.", "interface_dipole_eV": "How far joining raises the film's levels against the substrate's, from where a common vacuum level puts them."}, "search": ["the learned potential PET-MAD, with D3's dispersion, relaxed 32 placings, and has a work of separation of 0.21 J/m² for this one", "Cs₂TeCl₆ ends, before relaxing and in one cell of its face, in CsCl₃, Te at 1.5 Å, CsCl₃ at 3.0 Å", "SnSb₂Te₄ ends, before relaxing and in one cell of its face, in Te, Sb at 1.7 Å"], "other_endings": [], "bonding": "shortest distance across 3.79 Å (Te–Cs, the film's atom first); contacts within 1.17 times their covalent radii and 0.7 Å of both atoms' shortest: Te–Cs 2.1 per nm² at 3.79 Å", "structure": {"cell_A": [[7.342, 0.0, 0.0], [-3.671, 6.358, 0.0], [0.0, 0.0, 64.0]], "symbols": "Cs Cl Cl Cl Te Cl Cl Cl Cs Cs Cl Cl Cl Te Cl Cl Cl Cs Cs Cl Cl Cl Te Cl Cl Cl Cs Cs Cl Cl Cl Te Cl Cl Cl Cs Te Sb Te Sn Te Sb Te Te Sb Te Sn Te Sb Te Te Sb Te Sn Te Sb Te Te Sb Te Sn Te Sb Te Te Sb Te Sn Te Sb Te Te Sb Te Sn Te Sb Te", "substrate_atoms": 36, "positions_from_the_learned_potential_A": [[0.0, 4.24, 6.97], [5.52, 1.05, 6.9], [3.67, 4.25, 6.89], [1.82, 1.06, 6.89], [0.0, 0.0, 8.33], [-1.87, 5.32, 9.84], [0.0, 2.07, 9.84], [1.87, 5.32, 9.84], [3.68, 2.12, 9.91], [0.0, 0.0, 12.89], [1.87, 3.16, 12.92], [3.67, 0.04, 12.92], [5.47, 3.16, 12.92], [3.67, 2.12, 14.39], [5.47, 1.08, 15.86], [3.67, 4.2, 15.86], [1.87, 1.08, 15.86], [0.0, 4.24, 15.89], [3.67, 2.12, 18.89], [-1.8, 5.28, 18.91], [0.0, 2.16, 18.91], [1.8, 5.28, 18.91], [-0.0, 4.24, 20.38], [1.8, 3.2, 21.86], [0.0, 6.32, 21.86], [-1.8, 3.2, 21.86], [0.0, 0.0, 21.88], [0.03, 4.22, 24.84], [5.57, 1.0, 24.94], [3.68, 4.28, 24.92], [1.77, 1.01, 24.94], [3.68, 6.33, 26.47], [-1.83, 5.27, 27.9], [-0.0, 2.06, 27.93], [1.84, 5.26, 27.9], [3.68, 2.1, 27.63], [4.9, 3.92, 57.11], [0.0, 3.93, 55.41], [6.12, 1.8, 53.39], [4.9, 3.92, 51.46], [0.0, 3.92, 49.53], [6.12, 1.81, 47.5], [4.9, 3.92, 45.8], [0.0, 3.92, 42.64], [6.12, 1.8, 40.94], [4.9, 3.92, 38.92], [0.0, 3.92, 36.98], [6.12, 1.81, 35.08], [4.92, 3.95, 33.04], [3.67, 1.8, 31.38], [1.23, 6.04, 57.11], [3.67, 6.05, 55.41], [2.45, 3.92, 53.39], [1.22, 6.04, 51.46], [3.67, 6.04, 49.53], [2.45, 3.93, 47.5], [1.23, 6.04, 45.8], [3.67, 6.04, 42.64], [2.45, 3.92, 40.94], [1.23, 6.04, 38.92], [3.67, 6.04, 36.98], [2.45, 3.92, 35.08], [1.25, 6.02, 33.04], [0.01, 3.93, 31.31], [1.23, 1.8, 57.11], [3.67, 1.81, 55.41], [-1.22, 6.04, 53.39], [1.22, 1.8, 51.46], [3.67, 1.8, 49.53], [-1.22, 6.05, 47.5], [1.23, 1.8, 45.8], [3.67, 1.8, 42.64], [-1.22, 6.04, 40.94], [1.23, 1.8, 38.92], [3.67, 1.8, 36.98], [-1.23, 6.05, 35.08], [1.2, 1.81, 33.04], [3.67, 6.04, 31.33]], "relaxed_positions_A": [[0.0, 4.24, 6.97], [5.52, 1.05, 6.9], [3.67, 4.25, 6.89], [1.82, 1.06, 6.89], [0.0, 0.0, 8.33], [-1.87, 5.32, 9.84], [0.0, 2.07, 9.84], [1.87, 5.32, 9.84], [3.68, 2.12, 9.91], [0.0, 0.0, 12.89], [1.87, 3.16, 12.92], [3.67, 0.04, 12.92], [5.47, 3.16, 12.92], [3.67, 2.12, 14.39], [5.47, 1.08, 15.86], [3.67, 4.2, 15.86], [1.87, 1.08, 15.86], [0.0, 4.24, 15.89], [3.67, 2.12, 18.89], [-1.8, 5.28, 18.91], [0.0, 2.16, 18.91], [1.8, 5.28, 18.91], [0.0, 4.24, 20.38], [1.8, 3.2, 21.86], [0.0, 6.32, 21.86], [-1.8, 3.2, 21.86], [0.0, 0.0, 21.88], [0.01, 4.22, 24.87], [5.56, 1.01, 24.91], [3.68, 4.28, 24.9], [1.79, 1.01, 24.91], [3.67, 6.33, 26.44], [-1.84, 5.28, 27.87], [0.0, 2.06, 27.89], [1.85, 5.27, 27.87], [3.67, 2.11, 27.63], [4.9, 3.93, 57.12], [0.0, 3.93, 55.41], [6.12, 1.81, 53.39], [4.9, 3.93, 51.46], [0.0, 3.93, 49.53], [6.12, 1.81, 47.51], [4.9, 3.93, 45.8], [0.0, 3.93, 42.64], [6.12, 1.81, 40.94], [4.9, 3.93, 38.92], [0.0, 3.93, 36.98], [6.11, 1.81, 35.06], [4.91, 3.96, 33.04], [3.67, 1.8, 31.4], [1.23, 6.05, 57.12], [3.67, 6.05, 55.41], [2.45, 3.93, 53.39], [1.22, 6.05, 51.46], [3.67, 6.05, 49.53], [2.45, 3.93, 47.51], [1.23, 6.05, 45.8], [3.67, 6.05, 42.64], [2.45, 3.93, 40.94], [1.23, 6.05, 38.92], [3.67, 6.05, 36.98], [2.45, 3.92, 35.06], [1.25, 6.02, 33.04], [0.01, 3.93, 31.32], [1.23, 1.81, 57.12], [3.67, 1.81, 55.41], [-1.22, 6.05, 53.39], [1.22, 1.81, 51.46], [3.67, 1.81, 49.53], [-1.22, 6.05, 47.51], [1.23, 1.81, 45.8], [3.67, 1.81, 42.64], [-1.22, 6.05, 40.94], [1.23, 1.81, 38.92], [3.67, 1.81, 36.98], [-1.22, 6.05, 35.06], [1.19, 1.81, 33.04], [3.67, 6.05, 31.33]], "largest_force_eV_per_A": 0.018}, "run_times": ["structure search with the learned potential PET-MAD and D3 (78 atoms): 137 s on 16 vCPUs (AMD EPYC).", "r²SCAN+rVV10 potentials and edges of a bulk crystal in our DFT code, 2 runs (7 to 9 atoms): 6 to 7 s each on 16 vCPUs (AMD EPYC).", "HSE06 band edges of a bulk crystal in our DFT code, 2 runs (7 to 9 atoms): 10 to 11 s each on 16 vCPUs (AMD EPYC).", "r²SCAN+rVV10 relaxation of a slab in our DFT code, 3 runs (36 to 78 atoms): 38 to 917 s each on 16 vCPUs (Intel Xeon).", "r²SCAN+rVV10 single point of a slab in our DFT code, 3 runs (36 to 78 atoms): 33 to 115 s each on 16 vCPUs (AMD EPYC, Intel Xeon)."]}